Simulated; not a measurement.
{"formula": "Cu2Mg3(PO4)3", "space_group": "C2/c", "property": "magnetic ground state among collinear orders", "method": {"name": "r²SCAN", "program": "dft", "known_error": "On insulators without a U in our tests, it told rightly whether a magnet has a net moment or is an antiferromagnet in 124 of 135, missed measured ordered moments by 0.4 μB on average, and gave an order to 9 of 22 that really have none. Its competing phases and elements may have used any of our builds. Put on one zero, their energies agreed within 0.13 meV per atom in nine of ten, but about one magnetic run in fifty ended in another state."}, "notes": ["The moments are spins alone, and a site's is that within a sphere whose radius is about 0.4 of its atom's shortest bond.", "A label such as Cu2 counts that element's sites, in the structure's order."], "caution": "Some of these results are doubtful; see the notes after them.", "structure": {"cell": {"a": 11.683, "b": 12.617, "c": 6.456, "beta": 114.07}, "sites": [["Cu", "4a", 0, 0, 0], ["Cu", "4e", 0, 0.4977, 0.25], ["Mg", "4e", 0, 0.7412, 0.25], ["Mg", "8f", 0.2129, 0.1578, 0.6204], ["P", "4e", 0, 0.2934, 0.25], ["P", "8f", 0.2327, 0.1151, 0.1236], ["O", "8f", 0.0374, 0.2271, 0.4652], ["O", "8f", 0.1027, 0.3753, 0.2601], ["O", "8f", 0.1248, 0.3934, 0.8235], ["O", "8f", 0.163, 0.1672, 0.8906], ["O", "8f", 0.1758, 0.0028, 0.1137], ["O", "8f", 0.2201, 0.1816, 0.3105]], "relaxed_in": "r²SCAN", "starting_structure": "a guess, made by putting other elements into another crystal's structure, and relaxing or resizing it with learned potentials"}, "values": {"magnetic_order": "antiferromagnetic", "kind_of_order_is_decided_in_this_method": false, "net_moment_μB_per_formula_unit": 0.0, "site_moments_μB": {"Cu2": [0.68, -0.68], "O2": [0.08, -0.08], "O3": [0.05, -0.05]}, "list_of_orders": [{"order": "the ground state's order (spins opposed in all of the Cu2–Cu2 pairs at 3.23 Å and all at 8.26 Å)", "energy_meV_per_magnetic_atom": -0.6}, {"order": "spins opposed in all of the Cu2–Cu2 pairs at 3.23 Å and half at 8.26 Å", "energy_meV_per_magnetic_atom": -0.5}, {"order": "spins opposed in all of the Cu2–Cu2 pairs at 3.23 Å and none at 8.26 Å", "energy_meV_per_magnetic_atom": -0.5}, {"order": "spins opposed in half of the Cu2–Cu2 pairs at 3.23 Å and none at 8.26 Å", "energy_meV_per_magnetic_atom": -0.2}, {"order": "parallel spins", "energy_meV_per_magnetic_atom": 0}]}, "ground_state": {"method": "r²SCAN", "program": "dft", "energy_above_hull_meV_per_atom": 0}, "notes_on_the_results": {"notes": ["By their coarse meshes of k-points, the list's energies can be several meV off.", "The lowest orders that were compared lie within 1 meV per magnetic atom of each other, so in this method the crystal would order only below about 10 K, if at all, unless other pairs of spins couple more strongly.", "Learned potentials relaxed some other structures of this formula and put them higher, and DFT didn't calculate them, so one may still be lower.", "The magnetic order is undecided, since the lowest states are too close to rank with confidence. One of them has a net moment of 1.0 μB per formula unit, and the values are for another. Spins are opposed in all of the Cu2–Cu2 pairs at 3.23 Å. The spins form alternating (001) layers, 2.9 Å apart.", "This is the lowest state found from ten collinear starts. The list's distances and energies, per magnetic atom, are from rougher runs with fewer k-points, on the structure relaxed from parallel spins. With the full k-points, and relaxed only where that promised a gain, this state lies 0.6 meV per magnetic atom below parallel spins. Relaxing this order promised next to no gain, so its structure is the one to which the parallel start relaxed. The list leaves out further states, from −0.2 up. The atoms that count as magnetic here are half of the Cu.", "Without a U, the gap in r²SCAN of a compound with moments on an open d shell can be several times too narrow."]}}